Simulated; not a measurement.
{"material": "Pm-3m RuAl(100) on Fd-3m Si(100)", "family": "metals on semiconductors and insulators", "design": {"substrate": "Si", "film": "RuAl", "fit": 1}, "method": "One abrupt interface between two stoichiometric slabs in vacuum, at 0 K, with the film strained to the substrate. Each crystal was relaxed beforehand in r²SCAN+rVV10 in VASP. The learned potential PET-MAD ranked its faces and endings, and with D3 chose the arrangement, and but for a ferromagnet set the film's thinning and inner displacements and each slab's far face, which DFT holds as they are. r²SCAN+rVV10 in our DFT code (PAW, 480 eV, dipole correction) relaxed up to 6 Å on each side of the interface, and the same atoms of each slab alone, for up to three pairs of endings. The values are those of the pair with the highest work of separation less what its two cuts cost in the potential. Band edges are those of the unstrained bulk crystals in HSE06, plus any spin–orbit shift from r²SCAN in VASP, lined up by the atoms' potentials in each slab's middle, and followed to the interface along any field there.", "check_against_measurements": {"summary": "The barriers were compared with published measurements on 249 pairs, whatever face was measured and with a pair's two barriers related by its measured gap, and were 0.45 eV off for electrons and 0.53 for holes (root mean square), with the largest misses on wide gaps. Their differences between two substrates under one metal beat predicting none, though for electrons only narrowly without the gaps of over 5 eV, but those between two metals on one substrate didn't: they were 0.44 eV off against 0.38, though 70% of those measured at 0.2 eV or more had the right sign. The works were compared with those of 62 pairs, mostly from liquid drops on ceramics or glass and then raised by 28% (the median by which the solid metals' calculated surface energies exceed their liquids' measured surface tensions), and were 0.76 J/m² too high on average, most of all on nitrides, SiC and diamond, and their differences were worse than predicting none (1.04 against 0.54 J/m²). The dipole is unchecked. Where two metals' barriers were calculated to differ by 0.65 eV or more, the measured difference was typically a third of that, so a ranking of metals is the calculation's, and may not hold in real contacts. The 25 electron barriers that were calculated at 0.6 eV or less, with 1.5 eV or more for holes, were 0.5 eV too low on average. About a fifth of the library was added after this comparison: most of its magnets, ordered alloys and semimetals, every crystal of over 24 atoms, and those with Pr, Nd or a noble gas. Eleven electron barriers with those metals, seven of them Cr's, were then 0.77 eV off, or 0.43 without Cr on BN, which was 2.2 eV too low. Three more were stopped unfinished.", "properties": {"electron barrier": {"bar": "missed, with an error in a change of substrate of 0.63 eV, against a bar of 0.40 and 1.31 for predicting no change", "least_change_taken_as_resolved": "0.65 eV"}, "hole barrier": {"bar": "missed, with an error in a change of substrate of 0.80 eV, against a bar of 0.40 and 1.71 for predicting no change", "least_change_taken_as_resolved": "0.8 eV"}}, "failed": {"a barrier's change between two metals on one substrate": "an error of 0.44 eV, against a bar of 0.40 and 0.38 for predicting no change", "work of separation": "an error in a change of 1.04 J/m², against a bar of 0.45 and 0.54 for predicting no change"}}, "warnings": ["Nothing tests whether the two crystals would react, or whether this interface could be grown. Other faces, endings or oxygen contents can give very different values."], "caution": "Some of these results are doubtful; see the notes after them.", "substrate": {"formula": "Si", "space_group": "Fd-3m", "lattice_lengths_A": [5.431, 5.431, 5.431], "face": "(100)", "cells_in_the_ending": 1, "outer_planes_before_relaxing": "Si, Si at 1.4 Å, Si at 2.7 Å", "hse06_gap_eV": 1.12, "spin_orbit_coupling_included": false, "bare_ionisation_energy_eV": 5.25, "bare_electron_affinity_eV": 4.14}, "film": {"formula": "RuAl", "space_group": "Pm-3m", "lattice_lengths_A": [2.979, 2.979, 2.979], "face": "(100)", "cells_in_the_ending": 1, "outer_planes_before_relaxing": "Ru, Al at 1.5 Å, Ru at 3.0 Å", "bare_work_function_eV": 4.5}, "fit": "8 cells of RuAl(100) on 5 of Si(100), with [01-1] along [01-3], in 73.7 Å² and 159 atoms; the film is strained by +1.9% and +1.9% in the plane and −1.5% along its normal", "values": {"electron_barrier_eV": 0.6, "hole_barrier_eV": 0.52, "work_of_separation_J_per_m2": 6.07, "shortest_distance_across_A": 2.31, "interface_dipole_eV": -0.24}, "standard_errors": {}, "definitions": {"electron_barrier_eV": "The substrate's conduction edge less the Fermi level.", "hole_barrier_eV": "The Fermi level less the substrate's valence edge.", "work_of_separation_J_per_m2": "The energy to part the interface into two relaxed slabs, with the film still strained.", "shortest_distance_across_A": "The shortest distance between an atom of the substrate and one of the film.", "interface_dipole_eV": "How far joining raises the film's levels against the substrate's, from where a common vacuum level puts them."}, "search": ["the learned potential PET-MAD, with D3's dispersion, relaxed 32 placings of 2 pairs of endings, and has a work of separation of 6.17 J/m² for this one", "Si ends, before relaxing and in one cell of its face, in Si, Si at 1.4 Å, Si at 2.7 Å", "RuAl ends, before relaxing and in one cell of its face, in Ru, Al at 1.5 Å, Ru at 3.0 Å"], "other_endings": [], "bonding": "shortest distance across 2.31 Å (Ru–Si, the film's atom first); contacts within 1.17 times their covalent radii and 0.7 Å of both atoms' shortest: Ru–Si 47.5 per nm² at 2.31–2.85 Å", "structure": {"cell_A": [[3.84, 7.681, 0.0], [-7.681, 3.84, 0.0], [0.0, 0.0, 48.0]], "symbols": "Si Si Si Si Si Si Si Si Si Si Si Si Si Si Si Si Si H H Si Si Si Si Si Si Si Si Si Si Si Si Si Si Si Si Si H H Si Si Si Si Si Si Si Si Si Si Si Si Si Si Si Si Si H H Si Si Si Si Si Si Si Si Si Si Si Si Si Si Si Si Si H H Si Si Si Si Si Si Si Si Si Si Si Si Si Si Si Si Si H H Al Ru Al Ru Al Ru Al Ru Al Ru Al Ru Al Ru Al Ru Al Ru Al Ru Al Ru Al Ru Al Ru Al Ru Al Ru Al Ru Al Ru Al Ru Al Ru Al Ru Al Ru Al Ru Al Ru Al Ru Al Ru Al Ru Al Ru Al Ru Al Ru Al Ru Al Ru Al Ru", "substrate_atoms": 95, "positions_from_the_learned_potential_A": [[-1.92, 6.06, 8.44], [-3.84, 5.74, 9.73], [-3.84, 3.82, 11.08], [-1.92, 3.84, 12.44], [-1.92, 5.76, 13.8], [-3.84, 5.76, 15.15], [-3.84, 3.84, 16.51], [-1.92, 3.84, 17.87], [-1.92, 5.76, 19.23], [-3.84, 5.76, 20.58], [-3.84, 3.84, 21.94], [-1.92, 3.84, 23.3], [-1.92, 5.76, 24.66], [-3.83, 5.89, 26.04], [-3.92, 3.95, 27.29], [-1.83, 3.94, 28.31], [1.78, 6.41, 29.78], [-1.93, 7.53, 8.21], [-1.92, 5.5, 7.06], [-1.92, 9.9, 8.44], [-3.84, 9.58, 9.73], [-3.84, 7.66, 11.08], [-1.92, 7.68, 12.44], [-1.92, 9.6, 13.8], [-3.84, 9.6, 15.15], [-3.84, 7.68, 16.51], [-1.92, 7.68, 17.87], [-1.92, 9.6, 19.23], [-3.84, 9.6, 20.58], [-3.84, 7.68, 21.94], [-1.92, 7.68, 23.3], [-1.92, 9.6, 24.66], [-3.86, 9.6, 26.03], [-3.78, 7.81, 27.53], [-1.18, 5.94, 29.44], [-3.06, 1.79, 29.71], [-5.77, 3.69, 8.21], [-1.92, 9.34, 7.06], [-5.76, 6.06, 8.44], [-0.0, 1.9, 9.73], [-3.84, 11.5, 11.08], [-5.76, 3.84, 12.44], [-5.76, 5.76, 13.8], [0.0, 1.92, 15.15], [0.0, 0.0, 16.51], [-5.76, 3.84, 17.87], [-5.76, 5.76, 19.23], [0.0, 1.92, 20.58], [-7.68, 3.84, 21.94], [-5.76, 3.84, 23.3], [-5.76, 5.76, 24.66], [0.04, 1.9, 25.93], [-7.51, 3.87, 27.27], [-4.14, 4.56, 29.6], [-2.24, 8.4, 29.48], [-5.77, 7.53, 8.21], [-5.76, 5.5, 7.06], [1.92, 6.06, 8.44], [-0.0, 5.74, 9.73], [0.0, 3.82, 11.08], [1.92, 3.84, 12.44], [1.92, 5.76, 13.8], [0.0, 5.76, 15.15], [-0.0, 3.84, 16.51], [1.92, 3.84, 17.87], [1.92, 5.76, 19.23], [0.0, 5.76, 20.58], [0.0, 3.84, 21.94], [-5.76, 7.68, 23.3], [1.92, 5.76, 24.66], [0.03, 5.69, 26.02], [0.25, 3.69, 27.34], [-4.96, 7.53, 29.61], [-6.86, 3.64, 29.56], [1.91, 7.53, 8.21], [1.92, 5.5, 7.06], [-1.92, 2.22, 8.44], [-0.0, 9.58, 9.73], [0.0, 7.66, 11.08], [1.92, 7.68, 12.44], [-1.92, 1.92, 13.8], [-3.84, 1.92, 15.15], [-0.0, 7.68, 16.51], [1.92, 7.68, 17.87], [-1.92, 1.92, 19.23], [-3.84, 1.92, 20.58], [0.0, 7.68, 21.94], [1.92, 7.68, 23.3], [-1.92, 1.92, 24.66], [-0.1, 9.54, 26.09], [-0.25, 7.53, 27.44], [1.92, 8.03, 28.2], [-0.07, 2.77, 29.66], [-1.93, 3.69, 8.21], [-1.92, 1.66, 7.06], [-2.11, 8.46, 40.94], [-4.03, 9.42, 39.72], [-2.11, 8.46, 38.16], [-4.03, 9.42, 36.74], [-2.11, 8.46, 35.28], [-4.02, 9.42, 33.81], [-2.11, 8.44, 32.44], [-3.97, 9.43, 30.82], [-4.03, 4.62, 40.94], [-5.95, 5.58, 39.72], [-4.03, 4.62, 38.16], [-5.95, 5.58, 36.74], [-4.03, 4.62, 35.28], [-5.94, 5.58, 33.79], [-4.02, 4.59, 32.42], [-5.92, 5.58, 30.76], [-1.15, 5.58, 40.94], [-3.07, 6.54, 39.72], [-1.15, 5.58, 38.16], [-3.07, 6.54, 36.74], [-1.14, 5.59, 35.28], [-3.07, 6.53, 33.8], [-1.15, 5.58, 32.42], [-3.07, 6.5, 30.78], [1.73, 6.54, 40.94], [-0.19, 7.5, 39.72], [1.73, 6.54, 38.16], [-0.19, 7.5, 36.74], [1.74, 6.54, 35.29], [-0.18, 7.51, 33.82], [1.74, 6.56, 32.46], [-0.18, 7.53, 30.87], [-3.07, 1.74, 40.94], [-4.99, 2.7, 39.72], [-3.07, 1.74, 38.16], [-4.99, 2.7, 36.74], [-3.07, 1.74, 35.28], [-4.99, 2.69, 33.79], [-3.04, 1.78, 32.44], [-5.02, 2.6, 30.71], [-0.19, 2.7, 40.94], [-2.11, 3.66, 39.72], [-0.19, 2.7, 38.16], [-2.11, 3.66, 36.74], [-0.18, 2.7, 35.28], [-2.1, 3.67, 33.81], [-0.19, 2.69, 32.43], [-2.09, 3.65, 30.75], [-4.99, 7.5, 40.94], [0.77, 4.62, 39.72], [-4.99, 7.5, 38.16], [0.77, 4.62, 36.74], [-4.99, 7.5, 35.28], [0.77, 4.62, 33.81], [-5.0, 7.51, 32.43], [0.79, 4.63, 30.81], [-6.91, 3.66, 40.94], [-1.15, 0.78, 39.72], [-6.91, 3.66, 38.16], [-1.15, 0.78, 36.74], [-6.9, 3.66, 35.28], [-1.14, 0.78, 33.8], [-6.9, 3.67, 32.42], [-1.12, 0.79, 30.72]], "relaxed_positions_A": [[-1.92, 6.06, 8.44], [-3.84, 5.74, 9.73], [-3.84, 3.82, 11.08], [-1.92, 3.84, 12.44], [-1.92, 5.76, 13.8], [-3.84, 5.76, 15.15], [-3.84, 3.84, 16.51], [-1.92, 3.84, 17.87], [-1.92, 5.76, 19.23], [-3.84, 5.76, 20.58], [-3.84, 3.84, 21.94], [-1.92, 3.84, 23.3], [-1.92, 5.76, 24.66], [-3.83, 5.86, 26.0], [-4.15, 3.95, 27.27], [-2.01, 3.88, 28.22], [1.74, 6.38, 29.64], [-1.93, 7.53, 8.21], [-1.92, 5.5, 7.06], [-1.92, 9.9, 8.44], [-3.84, 9.58, 9.73], [-3.84, 7.66, 11.08], [-1.92, 7.68, 12.44], [-1.92, 9.6, 13.8], [-3.84, 9.6, 15.15], [-3.84, 7.68, 16.51], [-1.92, 7.68, 17.87], [-1.92, 9.6, 19.23], [-3.84, 9.6, 20.58], [-3.84, 7.68, 21.94], [-1.92, 7.68, 23.3], [-1.92, 9.6, 24.66], [-3.84, 9.57, 26.0], [-3.76, 7.74, 27.5], [-1.27, 5.57, 29.59], [-3.1, 1.81, 29.57], [-5.77, 3.69, 8.21], [-1.92, 9.34, 7.06], [-5.76, 6.06, 8.44], [-0.0, 1.9, 9.73], [-3.84, 11.5, 11.08], [-5.76, 3.84, 12.44], [-5.76, 5.76, 13.8], [0.0, 1.92, 15.15], [0.0, 0.0, 16.51], [-5.76, 3.84, 17.87], [-5.76, 5.76, 19.23], [0.0, 1.92, 20.58], [-7.68, 3.84, 21.94], [-5.76, 3.84, 23.3], [-5.76, 5.76, 24.66], [0.06, 1.89, 25.94], [-7.22, 3.82, 27.21], [-4.2, 4.56, 29.57], [-2.32, 8.33, 29.4], [-5.77, 7.53, 8.21], [-5.76, 5.5, 7.06], [1.92, 6.06, 8.44], [-0.0, 5.74, 9.73], [0.0, 3.82, 11.08], [1.92, 3.84, 12.44], [1.92, 5.76, 13.8], [0.0, 5.76, 15.15], [0.0, 3.84, 16.51], [1.92, 3.84, 17.87], [1.92, 5.76, 19.23], [0.0, 5.76, 20.58], [0.0, 3.84, 21.94], [-5.76, 7.68, 23.3], [1.92, 5.76, 24.66], [0.02, 5.75, 26.12], [0.15, 3.7, 27.36], [-5.04, 7.47, 29.5], [-6.88, 3.63, 29.54], [1.91, 7.53, 8.21], [1.92, 5.5, 7.06], [-1.92, 2.22, 8.44], [-0.0, 9.58, 9.73], [0.0, 7.66, 11.08], [1.92, 7.68, 12.44], [-1.92, 1.92, 13.8], [-3.84, 1.92, 15.15], [0.0, 7.68, 16.51], [1.92, 7.68, 17.87], [-1.92, 1.92, 19.23], [-3.84, 1.92, 20.58], [0.0, 7.68, 21.94], [1.92, 7.68, 23.3], [-1.92, 1.92, 24.66], [-0.09, 9.54, 26.1], [-0.06, 7.65, 27.66], [2.22, 8.11, 28.2], [-0.12, 2.71, 29.57], [-1.93, 3.69, 8.21], [-1.92, 1.66, 7.06], [-2.15, 8.43, 40.87], [-4.07, 9.39, 39.65], [-2.15, 8.43, 38.09], [-4.07, 9.39, 36.67], [-2.13, 8.42, 35.21], [-4.06, 9.38, 33.75], [-2.15, 8.4, 32.35], [-4.04, 9.38, 30.73], [-4.07, 4.59, 40.87], [-5.99, 5.55, 39.65], [-4.07, 4.59, 38.09], [-5.99, 5.55, 36.67], [-4.07, 4.58, 35.22], [-5.98, 5.54, 33.74], [-4.07, 4.56, 32.39], [-6.0, 5.56, 30.72], [-1.19, 5.55, 40.87], [-3.11, 6.51, 39.65], [-1.19, 5.55, 38.09], [-3.11, 6.51, 36.67], [-1.18, 5.56, 35.21], [-3.11, 6.5, 33.75], [-1.2, 5.56, 32.37], [-3.17, 6.46, 30.73], [1.69, 6.51, 40.87], [-0.23, 7.47, 39.65], [1.69, 6.51, 38.09], [-0.23, 7.47, 36.67], [1.68, 6.51, 35.21], [-0.22, 7.47, 33.68], [1.7, 6.52, 32.38], [-0.28, 7.49, 30.5], [-3.11, 1.71, 40.87], [-5.03, 2.67, 39.65], [-3.11, 1.71, 38.09], [-5.03, 2.67, 36.67], [-3.11, 1.7, 35.21], [-5.03, 2.65, 33.73], [-3.1, 1.71, 32.37], [-5.05, 2.6, 30.66], [-0.23, 2.67, 40.87], [-2.15, 3.63, 39.65], [-0.23, 2.67, 38.09], [-2.15, 3.63, 36.67], [-0.23, 2.66, 35.22], [-2.15, 3.63, 33.74], [-0.24, 2.66, 32.39], [-2.13, 3.61, 30.72], [-5.03, 7.47, 40.87], [0.73, 4.59, 39.65], [-5.03, 7.47, 38.09], [0.73, 4.59, 36.67], [-5.03, 7.47, 35.22], [0.73, 4.59, 33.73], [-5.03, 7.47, 32.39], [0.73, 4.61, 30.73], [-6.95, 3.63, 40.87], [-1.19, 0.75, 39.65], [-6.95, 3.63, 38.09], [-1.19, 0.75, 36.67], [-6.94, 3.63, 35.21], [-1.19, 0.74, 33.72], [-6.95, 3.63, 32.38], [-1.2, 0.75, 30.65]], "largest_force_eV_per_A": 0.073}, "notes_on_the_results": {"known_limit": "The crystals have begun to react or mix, which the values include, where atoms have lost at least half of their shortest bonds to their own crystal and are bonded to the other: 1 Si of Si (from Si to Ru). Against measurements of liquid metals on crystals with a gap, this method's works of separation did worse than predicting no change. They are those of ideal, clean faces, and can be many times the measured ones, above all on diamond, SiC and nitrides. Our DFT code often warns that a k-mesh, which is shifted off Γ, lacks the crystal's symmetry. For 107 bulk crystals with that warning, the HSE06 gaps were within 0.1 eV of VASP's. Its effect on the slabs is untested. A slab of diamond, Si, Ge or a Si–Ge alloy has its far face, away from the interface, capped with hydrogen, which the counts of atoms include.", "warnings": ["The interface has rearranged, moving an atom of Si in Si by 4.4 Å. The work includes that, and another search could end elsewhere."]}, "run_times": ["structure search with the learned potential PET-MAD and D3 (159 atoms): 285 s on 16 vCPUs (AMD EPYC).", "r²SCAN+rVV10 potentials and edges of a bulk crystal in our DFT code (2 atoms): 5 s on 16 vCPUs (Intel Xeon).", "HSE06 band edges of a bulk crystal in our DFT code (2 atoms): 6 s on 16 vCPUs (Intel Xeon).", "r²SCAN+rVV10 relaxation of a slab in our DFT code, 3 runs (64 to 159 atoms): 71 to 191 s each on 16 vCPUs (AMD EPYC).", "r²SCAN+rVV10 single point of a slab in our DFT code, 3 runs (64 to 159 atoms): 49 to 168 s each on 16 vCPUs (AMD EPYC)."]}